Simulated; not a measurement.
{"material": "Cc Cu₂GeSe₃(010) on F-43m GaP(110)", "family": "junctions of semiconductors and insulators", "design": {"substrate": "GaP", "film": "Cu2GeSe3", "fit": 1}, "method": "One abrupt interface between two stoichiometric slabs in vacuum, at 0 K, with the film strained to the substrate. Each crystal was relaxed beforehand in r²SCAN+rVV10 in VASP. The learned potential PET-MAD ranked its faces and endings, and with D3 chose the arrangement, and but for a ferromagnet set the film's thinning and inner displacements and each slab's far face, which DFT holds as they are. r²SCAN+rVV10 in our DFT code (PAW, 480 eV, dipole correction) relaxed up to 6 Å on each side of the interface, and the same atoms of each slab alone, for up to three pairs of endings. The values are those of the pair with the highest work of separation less what its two cuts cost in the potential. Band edges are those of the unstrained bulk crystals in HSE06, plus any spin–orbit shift from r²SCAN in VASP, lined up by the atoms' potentials in each slab's middle, and followed to the interface along any field there.", "check_against_measurements": {"summary": "The valence offsets were compared with published measurements on 103 pairs, whatever face was measured, and the conduction offsets on 40, many of them derived from measured gaps. They were 0.91 and 0.93 eV off (root mean square). Half of the valence offsets were within 0.38 eV, but 19 missed by over 1 eV, and the worst by 3.9 eV. Sorted afterwards, those with a face that is said to be made neutral by a partly filled plane, or with a warning of a field, did no better than predicting no change, and those with a gap of over 6 eV were about 1.2 eV off. The work and the dipole are unchecked. About a fifth of the library was added after this comparison: most of its magnets, ordered alloys and semimetals, every crystal of over 24 atoms, and those with Pr, Nd or a noble gas.", "properties": {"valence offset": {"bar": "missed, with a mean error in a change of 0.92 eV, against a bar of 0.35 and 1.76 for predicting no change", "least_change_taken_as_resolved": "0.95 eV"}, "conduction offset": {"bar": "missed, with a mean error in a change of 0.70 eV, against a bar of 0.35 and 1.42 for predicting no change", "least_change_taken_as_resolved": "0.95 eV"}}}, "known_limit": "Our DFT code often warns that a k-mesh, which is shifted off Γ, lacks the crystal's symmetry. For 107 bulk crystals with that warning, the HSE06 gaps were within 0.1 eV of VASP's. Its effect on the slabs is untested.", "warnings": ["Nothing tests whether the two crystals would react, or whether this interface could be grown. Other faces, endings or oxygen contents can give very different values."], "substrate": {"formula": "GaP", "space_group": "F-43m", "lattice_lengths_A": [5.434, 5.434, 5.434], "face": "(110)", "cells_in_the_ending": 1, "outer_planes_before_relaxing": "GaP, GaP at 1.9 Å", "hse06_gap_eV": 2.21, "spin_orbit_coupling_included": true, "bare_ionisation_energy_eV": 5.75, "bare_electron_affinity_eV": 3.53}, "film": {"formula": "Cu2GeSe3", "space_group": "Cc", "lattice_lengths_A": [6.754, 11.783, 6.797], "face": "(010)", "cells_in_the_ending": 1, "outer_planes_before_relaxing": "CuGeSe₂, Cu₂Se₂ at 1.9 Å", "hse06_gap_eV": 0.48, "spin_orbit_coupling_included": true, "bare_ionisation_energy_eV": 5.31, "bare_electron_affinity_eV": 4.83}, "fit": "1 cell of Cu₂GeSe₃(010) on 2 of GaP(110), with [001] along [1-1-2], in 41.8 Å² and 88 atoms; the film is strained by −1.4% and −2.3% in the plane and +1.5% along its normal", "values": {"valence_offset_eV": 0.73, "conduction_offset_eV": -1.0, "work_of_separation_J_per_m2": 1.61, "shortest_distance_across_A": 2.2, "interface_dipole_eV": 0.29, "alignment": "straddling (type I), with the lower conduction edge in Cu₂GeSe₃ and the higher valence edge in Cu₂GeSe₃"}, "standard_errors": {}, "definitions": {"valence_offset_eV": "The film's valence edge less the substrate's.", "conduction_offset_eV": "The film's conduction edge less the substrate's.", "work_of_separation_J_per_m2": "The energy to part the interface into two relaxed slabs, with the film still strained.", "shortest_distance_across_A": "The shortest distance between an atom of the substrate and one of the film.", "interface_dipole_eV": "How far joining raises the film's levels against the substrate's, from where a common vacuum level puts them."}, "search": ["the learned potential PET-MAD, with D3's dispersion, relaxed 32 placings, and has a work of separation of 1.57 J/m² for this one", "GaP ends, before relaxing and in one cell of its face, in GaP, GaP at 1.9 Å", "Cu₂GeSe₃ ends, before relaxing and in one cell of its face, in CuGeSe₂, Cu₂Se₂ at 1.9 Å"], "other_endings": [], "bonding": "shortest distance across 2.20 Å (Cu–P, the film's atom first); contacts within 1.17 times their covalent radii and 0.7 Å of both atoms' shortest: Cu–P 2.4 per nm² at 2.20 Å, Ge–P 2.4 per nm² at 2.35 Å, Se–Ga 4.8 per nm² at 2.45–2.46 Å", "structure": {"cell_A": [[3.843, 5.434, 0.0], [-3.843, 5.434, 0.0], [0.0, 0.0, 56.0]], "symbols": "Ga P Ga P Ga P Ga P Ga P Ga P Ga P Ga P Ga P Ga P Ga P Ga P Ga P Ga P Ga P Ga P Ga P Ga P Ga P Ga P Se Se Cu Ge Cu Se Se Cu Ge Cu Se Se Se Se Cu Ge Cu Se Se Cu Ge Cu Se Se Se Se Cu Ge Cu Se Se Cu Ge Cu Se Se Se Se Cu Ge Cu Se Se Cu Ge Cu Se Se", "substrate_atoms": 40, "positions_from_the_learned_potential_A": [[-1.93, 7.77, 7.78], [-0.01, 1.2, 7.18], [-0.0, 0.0, 9.23], [1.92, 4.08, 9.32], [-1.92, 8.14, 11.25], [-0.0, 1.34, 11.21], [0.0, 0.0, 13.15], [1.92, 4.08, 13.15], [1.92, 2.72, 15.07], [-0.0, 1.36, 15.07], [0.0, 0.0, 16.99], [1.92, 4.08, 16.99], [1.92, 2.72, 18.91], [-0.0, 1.36, 18.91], [-3.84, 5.43, 20.81], [1.92, 4.08, 20.84], [-1.92, 8.12, 22.72], [-0.02, 1.37, 22.73], [-3.74, 5.38, 24.57], [1.93, 4.1, 24.66], [1.92, 7.77, 7.78], [-0.01, 6.64, 7.18], [-0.0, 5.44, 9.23], [-1.92, 4.08, 9.32], [1.92, 8.14, 11.25], [-0.0, 6.77, 11.21], [0.0, 5.43, 13.15], [-1.92, 4.08, 13.15], [-1.92, 2.72, 15.07], [-0.0, 6.79, 15.07], [0.0, 5.43, 16.99], [-1.92, 4.08, 16.99], [-1.92, 2.72, 18.91], [-0.0, 6.79, 18.91], [-0.0, 5.43, 20.82], [-1.92, 4.08, 20.82], [-1.92, 2.76, 22.76], [0.02, 6.8, 22.74], [-0.09, 5.38, 24.59], [-1.92, 3.99, 24.73], [-1.95, 3.83, 48.7], [1.9, 3.89, 48.82], [-0.01, 4.82, 47.83], [-0.04, 10.31, 47.98], [1.9, 2.8, 46.67], [0.03, 1.25, 46.51], [-0.02, 6.73, 46.48], [-1.89, 2.69, 46.58], [0.09, 5.38, 44.56], [3.75, 5.37, 44.53], [-1.95, 4.0, 44.53], [1.9, 3.88, 44.54], [-0.01, 1.17, 42.51], [-0.04, 6.73, 42.51], [1.83, 2.67, 42.5], [-1.83, 2.64, 42.48], [0.0, 5.35, 40.57], [-1.92, 3.98, 40.54], [1.92, 3.98, 40.52], [0.0, 10.78, 40.49], [-1.83, 8.07, 38.58], [1.83, 8.1, 38.57], [-0.04, 1.29, 38.54], [-0.01, 6.6, 38.55], [-1.93, 3.89, 36.53], [1.88, 4.01, 36.54], [-0.09, 5.38, 36.52], [-3.75, 5.36, 36.5], [-1.92, 8.07, 34.59], [0.0, 1.26, 34.56], [0.0, 6.7, 34.54], [1.92, 8.07, 34.51], [0.09, 5.36, 32.6], [3.75, 5.38, 32.59], [-1.96, 4.01, 32.57], [1.92, 3.89, 32.57], [0.01, 1.19, 30.58], [-0.04, 6.73, 30.56], [1.84, 2.69, 30.52], [-1.82, 2.64, 30.52], [-0.0, 5.34, 28.62], [-1.93, 3.98, 28.59], [1.94, 4.0, 28.54], [0.01, 10.8, 28.58], [1.92, 2.72, 26.56], [-1.92, 2.74, 26.55], [-0.01, 1.29, 26.63], [0.01, 6.72, 26.66]], "relaxed_positions_A": [[-1.93, 7.77, 7.78], [-0.01, 1.2, 7.18], [-0.0, 0.0, 9.23], [1.92, 4.08, 9.32], [-1.92, 8.14, 11.25], [-0.0, 1.34, 11.21], [0.0, 0.0, 13.15], [1.92, 4.08, 13.15], [1.92, 2.72, 15.07], [0.0, 1.36, 15.07], [0.0, 0.0, 16.99], [1.92, 4.08, 16.99], [1.92, 2.72, 18.91], [0.0, 1.36, 18.91], [-3.84, 5.43, 20.83], [1.92, 4.08, 20.84], [-1.92, 8.12, 22.74], [-0.02, 1.36, 22.74], [-3.76, 5.38, 24.6], [1.92, 4.09, 24.67], [1.92, 7.77, 7.78], [-0.01, 6.64, 7.18], [-0.0, 5.44, 9.23], [-1.92, 4.08, 9.32], [1.92, 8.14, 11.25], [-0.0, 6.77, 11.21], [0.0, 5.43, 13.15], [-1.92, 4.08, 13.15], [-1.92, 2.72, 15.07], [0.0, 6.79, 15.07], [0.0, 5.43, 16.99], [-1.92, 4.08, 16.99], [-1.92, 2.72, 18.91], [0.0, 6.79, 18.91], [-0.0, 5.43, 20.83], [-1.92, 4.07, 20.83], [-1.92, 2.75, 22.78], [0.02, 6.8, 22.75], [-0.09, 5.38, 24.62], [-1.92, 3.99, 24.74], [-1.95, 3.83, 48.71], [1.91, 3.89, 48.83], [-0.01, 4.82, 47.84], [-0.03, 10.31, 48.0], [1.9, 2.8, 46.69], [0.04, 1.25, 46.53], [-0.02, 6.74, 46.49], [-1.89, 2.69, 46.59], [0.09, 5.38, 44.58], [3.75, 5.37, 44.54], [-1.95, 4.0, 44.55], [1.9, 3.88, 44.55], [-0.0, 1.17, 42.52], [-0.04, 6.73, 42.53], [1.83, 2.67, 42.51], [-1.82, 2.64, 42.49], [0.01, 5.35, 40.59], [-1.91, 3.98, 40.55], [1.93, 3.98, 40.54], [0.01, 10.79, 40.5], [-1.82, 8.07, 38.59], [1.83, 8.1, 38.58], [-0.03, 1.29, 38.56], [-0.0, 6.6, 38.57], [-1.92, 3.89, 36.55], [1.88, 4.01, 36.55], [-0.09, 5.38, 36.53], [-3.75, 5.36, 36.51], [-1.91, 8.07, 34.61], [0.01, 1.26, 34.57], [0.01, 6.7, 34.56], [1.93, 8.07, 34.52], [0.1, 5.36, 32.62], [3.75, 5.38, 32.6], [-1.96, 4.01, 32.58], [1.92, 3.89, 32.59], [0.02, 1.18, 30.59], [-0.03, 6.74, 30.57], [1.85, 2.68, 30.53], [-1.81, 2.64, 30.54], [-0.01, 5.34, 28.64], [-1.93, 3.97, 28.6], [1.93, 4.0, 28.55], [0.01, 10.79, 28.59], [1.91, 2.72, 26.58], [-1.93, 2.73, 26.55], [-0.02, 1.28, 26.65], [0.01, 6.72, 26.68]], "largest_force_eV_per_A": 0.024}, "run_times": ["structure search with the learned potential PET-MAD and D3 (88 atoms): 192 s on 16 vCPUs (AMD EPYC).", "r²SCAN+rVV10 potentials and edges of a bulk crystal in our DFT code, 2 runs (2 to 12 atoms): 3 to 21 s each on 16 vCPUs (AMD EPYC).", "HSE06 band edges of a bulk crystal in our DFT code, 2 runs (2 to 12 atoms): 8 to 28 s each on 16 vCPUs (AMD EPYC, Intel Xeon).", "r²SCAN+rVV10 relaxation of a slab in our DFT code, 3 runs (40 to 88 atoms): 59 to 443 s each on 16 vCPUs (AMD EPYC, Intel Xeon).", "r²SCAN+rVV10 single point of a slab in our DFT code, 3 runs (40 to 88 atoms): 18 to 249 s each on 16 vCPUs (AMD EPYC)."]}